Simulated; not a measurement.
{"series": "Local modes of C_i–N_i in silicon, by charge", "what_changes": "the charge", "about": "These values are gathered from the members' own records, and the series may have further members that aren't given here. A pair of members is compared in the methods that have both. The methods disagree on it if two put it in opposite orders, each by more than any stated margin, and it's otherwise too close to tell if one is within that margin. Signs are counted likewise. A percentage is null where the mean size is within the margin. Agreement between methods doesn't show that they're right.", "quantities": [{"quantity": "the harmonic wavenumber of the highest local vibrational mode of the defect's light atoms and their neighbours, in cm⁻¹", "methods_and_checks": ["Plane-wave PAW DFT in VASP, by finite displacements, in cells of 64 to 224 sites. Each method relaxes the defect itself, on one fixed lattice. A mode counts as local only outside the host's phonon bands, so a defect with none may still vibrate faster than one whose mode lies in a gap between them. Another method's value is for the mode that is highest in r²SCAN, though it may not be that method's own highest. It's r²SCAN's value times their ratio, which may be from a smaller cell or fewer k-points. A small v is a vacancy. For modes of heavier atoms, r²SCAN passed a check against 45 measured lines in semiconductors, with none in an oxide. It found no mode for one. Its harmonic values of the rest were 2.0% off on average and 9% at worst, and its changes between defects in one host were 8% off, with the right sign in 269 of the 270 that were over 3%. HSE06 was about 2% off, and PBEsol and RPBE 3 to 4% too low."], "members": [{"member": "-1", "note": "In r²SCAN it lies 123% above the host's phonon bands. The light atom with the largest share is C (78%), which is nearest to Si at 1.77 Å and Si at 1.78 Å.", "r²SCAN": 1157.0, "HSE06": 1169.0, "PBEsol": 1123.0, "RPBE": 1128.0}, {"member": "0", "note": "In r²SCAN it lies 112% above the host's phonon bands. The light atom with the largest share is C (66%), which is nearest to Si at 1.79 Å and Si at 1.81 Å.", "r²SCAN": 1103.0, "HSE06": 1106.0, "PBEsol": 1085.0, "RPBE": 1081.0}], "agreement": {"margin": 10.0, "all methods": {"on_each_member's_sign": {"agree": 2, "disagree": 0}, "on_each_pair's_order": {"agree": 1, "disagree": 0}}, "HSE06 against r²SCAN": {"on_each_member's_sign": {"agree": 2, "disagree": 0}, "on_each_pair's_order": {"agree": 1, "disagree": 0}, "mean_difference": 7.5, "mean_absolute_difference_as_percent_of_the_mean_size": 0.7, "mean_absolute_difference_in_changes_between_members_as_percent_of_their_mean_size": 16.7}, "PBEsol against r²SCAN": {"on_each_member's_sign": {"agree": 2, "disagree": 0}, "on_each_pair's_order": {"agree": 1, "disagree": 0}, "mean_difference": -26.0, "mean_absolute_difference_as_percent_of_the_mean_size": 2.3, "mean_absolute_difference_in_changes_between_members_as_percent_of_their_mean_size": 29.6}, "RPBE against r²SCAN": {"on_each_member's_sign": {"agree": 2, "disagree": 0}, "on_each_pair's_order": {"agree": 1, "disagree": 0}, "mean_difference": -25.5, "mean_absolute_difference_as_percent_of_the_mean_size": 2.3, "mean_absolute_difference_in_changes_between_members_as_percent_of_their_mean_size": 13.0}}}]}